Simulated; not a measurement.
{"series": "Paramagnetic Ni on a cation's site, where that cation's formal charge and the defect's charge add to +1, with S = 1/2", "what_changes": "the host or the site, and with them perhaps the atom that holds the spin", "about": "These values are gathered from the members' own records, and the series may have further members that aren't given here. A pair of members is compared in the methods that have both. The methods disagree on it if two put it in opposite orders, each by more than any stated margin, and it's otherwise too close to tell if one is within that margin. Signs are counted likewise. A percentage is null where the mean size is within the margin. Agreement between methods doesn't show that they're right.", "quantities": [{"quantity": "the isotropic hyperfine coupling of ⁶¹Ni, in MHz", "methods_and_checks": ["These are calculated by DFT in VASP, in HSE06, a dielectric-dependent PBE0, r²SCAN and PBEsol, all at HSE06's static structure, with no spin–orbit coupling. Even in the hybrids, a small isotropic part can be off by tens of per cent or more for that reason, as each record's tests on radicals show. Each cell has one k-point. For the same spin density a coupling goes as 1/S. Against measured couplings, HSE06's median error in size was 7% for nuclei other than transition-metal guests' own, which passed our check, and 39% for those, which missed it: d³ and d⁵ ions were too small, and the d⁷ and d⁸ ions of Co, Ni and Cu too large."], "members": [{"member": "Ni_Al(-2) in wurtzite AlN", "note": "the PAW file's error in its metal's a is large", "HSE06": 56.4, "DD-PBE0": 56.3, "r²SCAN": 49.8, "PBEsol": 44.8}, {"member": "Ni_Al(-2) in α-Al₂O₃", "note": "the PAW file's error in its metal's a is large", "HSE06": 73.9, "DD-PBE0": 75.9, "r²SCAN": 69.4, "PBEsol": 65.0}, {"member": "Ni_Ga(-2) in zinc-blende GaP", "note": "its one k-point may be rough; the PAW file's error in its metal's a is large", "HSE06": 33.5, "DD-PBE0": 27.7, "r²SCAN": 23.3, "PBEsol": 18.0}, {"member": "Ni_La(-2) in hexagonal La₂O₃", "note": "the PAW file's error in its metal's a is large", "HSE06": 56.4, "DD-PBE0": 51.2, "r²SCAN": 58.9, "PBEsol": 7.0}, {"member": "Ni_Mg(-1) in rock-salt MgO", "note": "the PAW file's error in its metal's a is large", "HSE06": 66.5, "DD-PBE0": 69.1, "r²SCAN": 58.4, "PBEsol": 64.4}, {"member": "Ni_Y(-2) in bixbyite Y₂O₃", "note": "on site 2 of Y's 2 kinds (6 O at a mean 2.28 Å in the crystal); the PAW file's error in its metal's a is large", "HSE06": 150.0, "DD-PBE0": 154.0, "r²SCAN": 151.0, "PBEsol": 80.2}], "agreement": {"margin": 1.0, "all methods": {"on_each_member's_sign": {"agree": 6, "disagree": 0}, "on_each_pair's_order": {"agree": 11, "disagree": 2, "too_close_to_tell": 2}}, "DD-PBE0 against HSE06": {"on_each_member's_sign": {"agree": 6, "disagree": 0}, "on_each_pair's_order": {"agree": 14, "disagree": 0, "too_close_to_tell": 1}, "mean_difference": -0.417, "mean_absolute_difference_as_percent_of_the_mean_size": 4.5, "mean_absolute_difference_in_changes_between_members_as_percent_of_their_mean_size": 11.5}, "r²SCAN against HSE06": {"on_each_member's_sign": {"agree": 6, "disagree": 0}, "on_each_pair's_order": {"agree": 13, "disagree": 0, "too_close_to_tell": 2}, "mean_difference": -4.32, "mean_absolute_difference_as_percent_of_the_mean_size": 7.5, "mean_absolute_difference_in_changes_between_members_as_percent_of_their_mean_size": 14.4}, "PBEsol against HSE06": {"on_each_member's_sign": {"agree": 6, "disagree": 0}, "on_each_pair's_order": {"agree": 12, "disagree": 1, "too_close_to_tell": 2}, "mean_difference": -26.2, "mean_absolute_difference_as_percent_of_the_mean_size": 36.0, "mean_absolute_difference_in_changes_between_members_as_percent_of_their_mean_size": 71.9}}}, {"quantity": "the net spin in the space that is nearer to the guest than to any other atom, in electrons", "methods_and_checks": ["These are calculated by DFT in VASP, in HSE06, a dielectric-dependent PBE0, r²SCAN and PBEsol, all at HSE06's static structure, with no spin–orbit coupling. Even in the hybrids, a small isotropic part can be off by tens of per cent or more for that reason, as each record's tests on radicals show. Each cell has one k-point. For the same spin density a coupling goes as 1/S. Against measured couplings, HSE06's median error in size was 7% for nuclei other than transition-metal guests' own, which passed our check, and 39% for those, which missed it: d³ and d⁵ ions were too small, and the d⁷ and d⁸ ions of Co, Ni and Cu too large."], "members": [{"member": "Ni_Al(-2) in wurtzite AlN", "note": "the PAW file's error in its metal's a is large", "HSE06": 0.977, "DD-PBE0": 0.974, "r²SCAN": 0.954, "PBEsol": 0.88}, {"member": "Ni_Al(-2) in α-Al₂O₃", "note": "the PAW file's error in its metal's a is large", "HSE06": 0.946, "DD-PBE0": 0.952, "r²SCAN": 0.933, "PBEsol": 0.9}, {"member": "Ni_Ga(-2) in zinc-blende GaP", "note": "its one k-point may be rough; the PAW file's error in its metal's a is large", "HSE06": 0.914, "DD-PBE0": 0.79, "r²SCAN": 0.793, "PBEsol": 0.609}, {"member": "Ni_La(-2) in hexagonal La₂O₃", "note": "the PAW file's error in its metal's a is large", "HSE06": 0.967, "DD-PBE0": 0.961, "r²SCAN": 0.944, "PBEsol": 0.861}, {"member": "Ni_Mg(-1) in rock-salt MgO", "note": "the PAW file's error in its metal's a is large", "HSE06": 0.949, "DD-PBE0": 0.956, "r²SCAN": 0.932, "PBEsol": 0.92}, {"member": "Ni_Y(-2) in bixbyite Y₂O₃", "note": "on site 2 of Y's 2 kinds (6 O at a mean 2.28 Å in the crystal); the PAW file's error in its metal's a is large", "HSE06": 1.02, "DD-PBE0": 1.024, "r²SCAN": 1.01, "PBEsol": 0.913}], "agreement": {"margin": 0.02, "all methods": {"on_each_member's_sign": {"agree": 6, "disagree": 0}, "on_each_pair's_order": {"agree": 7, "disagree": 2, "too_close_to_tell": 6}}, "DD-PBE0 against HSE06": {"on_each_member's_sign": {"agree": 6, "disagree": 0}, "on_each_pair's_order": {"agree": 10, "disagree": 0, "too_close_to_tell": 5}, "mean_difference": -0.0193, "mean_absolute_difference_as_percent_of_the_mean_size": 2.6, "mean_absolute_difference_in_changes_between_members_as_percent_of_their_mean_size": 108.9}, "r²SCAN against HSE06": {"on_each_member's_sign": {"agree": 6, "disagree": 0}, "on_each_pair's_order": {"agree": 11, "disagree": 0, "too_close_to_tell": 4}, "mean_difference": -0.0345, "mean_absolute_difference_as_percent_of_the_mean_size": 3.6, "mean_absolute_difference_in_changes_between_members_as_percent_of_their_mean_size": 92.2}, "PBEsol against HSE06": {"on_each_member's_sign": {"agree": 6, "disagree": 0}, "on_each_pair's_order": {"agree": 7, "disagree": 2, "too_close_to_tell": 6}, "mean_difference": -0.115, "mean_absolute_difference_as_percent_of_the_mean_size": 12.0, "mean_absolute_difference_in_changes_between_members_as_percent_of_their_mean_size": 245.2}}}]}